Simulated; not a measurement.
{"property": "nucleation of a metal on a surface: a small cluster, flat against heaped", "metal": "Pd", "atoms": 2, "substrate": "hydroxylated monoclinic HfO₂(-111), with 2.3 terminal OH and 2.3 bridging OH per nm²", "series": ["Pd clusters on hydroxylated monoclinic HfO₂(-111), with 2.3 terminal OH and 2.3 bridging OH per nm², by the number of atoms", "Clusters of 2 atoms on hydroxylated monoclinic HfO₂(-111), with 2.3 terminal OH and 2.3 bridging OH per nm², by the metal", "Clusters of 2 Pd atoms, by the substrate"], "slab": "The slab was cut from the bulk crystal, with 3 trilayers, of which the lowest is held. Water was split on it, at places that were sought with the learned potential PET-MAD and ranked in r²SCAN+rVV10. Its back has the same ending, which is held too. Its cell has 126 atoms. A terminal OH can lean over to bridge two Hf at almost no change of energy, so an adsorbate can move it. On the like face of ZrO₂ every OH is bridging.", "method": "Plane-wave PAW DFT, with a dipole correction, a 2×2 k-mesh and 0.03 eV of Gaussian smearing, from which the energies are extrapolated to none. r²SCAN+rVV10 (cutoff 570 eV) chose the structures. PBEsol (510 eV) and rev-vdW-DF2 (510 eV) relaxed those again wherever they give a value, with no wider search. All are on r²SCAN+rVV10's lattice. HSE06+D3(BJ) (510 eV) gives single points on r²SCAN+rVV10's structures. In the DFT code each final energy had a search for lower electronic states with collinear spins, which doesn't try every magnetic order. There is no spin–orbit, zero-point or thermal term, and no vibrations were calculated. The free atom is in each method's lowest state, which needn't be the real atom's.", "search": "The learned potentials PET-MAD-S v1.6.0 and PET-OMat-S v1.0.0 (with D3) and a third one relaxed 350 random, grown and altered starts, and any that split or came within 4.3 Å of its periodic image was dropped. r²SCAN+rVV10 at 450 eV on a 1×1 k-mesh shifted off Γ began to relax 14 of their low structures, and went on with 11, of which 4 had the full settings. A potential also chose some of the relaxations' steps, but every structure here ends on DFT's own forces (at most 0.06 eV/Å, or 0.08 in the other relaxed methods).", "definitions": "A cluster is heaped if an atom sits on top of others, or stands over 1.2 Å above one and clearly further from the slab, so an upright one counts. Any other is called flat, and can be tilted, puckered or even three-dimensional. Either may be a saddle. One under which a bond of the slab has parted counts apart, as reacted. Reactions, alloying and defects weren't searched for. But for their difference, the energies are of the lower of flat and heaped, and a positive binding is a gain.", "known_errors": "This method missed our own marks against measurements. In r²SCAN+rVV10, dimers' binding on metals had a median error of 47% (0.09 eV; always guessing the measured median gives 34%), too strong in 6 of 14, with the right sign in 10 of 11 changes over 0.1 eV. Lone atoms' binding, nearly all on metals, had a median error of 26% (0.53 eV; always guessing the measured median gives 15%), too strong in 21 of 26, with the right sign in 48 of 62 changes over 0.1 eV. Whether the flat cluster of six is the lower gave the observed wetting in 50 of 59 pairs, and wrongly said 'wets' in 9 and 'does not wet' in 0, while guessing that metals alone are wetted gets 50. No nitride, silica or passivated face was among these. A search of twice the effort from another seed, on 25 random pairs of this sort, ended over 0.1 eV lower for 8 of 129 structures and as much higher for 1 (by at most 1.2 eV, or 11% of that one's binding against free atoms). It found 6 forms that the first hadn't, and missed 3. With a denser mesh (and a metal one layer thicker) or a wider sheet, the binding per atom of 12 clusters of four against free atoms moved by at most 0.09 eV (2%). Heaped less flat moved by at most 0.11 eV (10% of its mean size), but for one case whose new search missed the lowest heap, by 2.0 eV.", "doubts": ["Bulk Pd is magnetic in r²SCAN+rVV10, which the real metal isn't."], "energies_eV": {"binding per atom, against lone adatoms": {"r²SCAN+rVV10": -0.17, "PBEsol": -0.19, "rev-vdW-DF2": -0.17, "HSE06+D3(BJ)": -0.17}, "binding of the last atom, against a lone adatom": {"r²SCAN+rVV10": -0.34, "PBEsol": -0.39, "rev-vdW-DF2": -0.34, "HSE06+D3(BJ)": -0.34}, "energy per atom over the bulk metal": {"r²SCAN+rVV10": 1.89, "PBEsol": 1.96, "rev-vdW-DF2": 1.82}, "binding per atom, against free atoms": {"r²SCAN+rVV10": 2.55, "PBEsol": 2.49, "rev-vdW-DF2": 2.2, "HSE06+D3(BJ)": 2.0}}, "agreement_on_the_sign": {"binding per atom, against lone adatoms": "all 4 methods agree"}, "forms_not_found": {"heaped": "Of the heaped structures that r²SCAN+rVV10 followed, 6 became flat."}, "structures_in_r²SCAN+rVV10": {"surface_cell_ang": [[11.87, 0.0], [-4.94, 11.03]], "flat": {"shape": "a line", "raised_atoms": 0, "distances_between_neighbours_ang": [2.88], "each_atom's_nearest_in_the_slab_ang": ["O 2.22, O 2.24", "O 2.14, O 2.15"], "heights_over_the_clean_slab's_highest_atom_but_H_ang": [0.4, 0.13], "largest_move_of_a_slab_atom_but_H_ang": 0.82, "bader_charge_e": 0.05, "atoms'_Hirshfeld_moments_muB": [0.0, 0.0], "moment_of_the_cell_muB": 0.0, "highest_filled_and_lowest_empty_level_on_the_mesh_from_the_vacuum_eV": [-4.78, -2.55], "binding_within_the_cluster_lifted_off_and_frozen_eV": 1.08, "binding_of_that_frozen_cluster_to_the_slab_eV": 4.03, "distance_to_its_periodic_image_ang": 9.5, "atoms_from_its_middle_ang": ["Pd 1.26 0.69 0.13", "Pd -1.26 -0.69 -0.13"], "nearest_slab_atoms_ang": ["O -2.29 -2.57 -0.03", "O -0.47 0.95 -1.27", "O 3.45 0.53 -0.23", "H -1.58 -3.10 0.35", "O 1.91 0.41 -2.42", "H 2.94 -1.31 -0.43", "Hf 0.73 -1.18 -1.87", "Hf 0.87 2.32 -2.15", "H 4.14 0.62 0.43", "Hf -2.18 0.76 -2.48", "Hf -2.25 -2.61 -2.16", "O -3.44 -0.82 -2.14", "O -1.03 -1.03 -3.08", "O -0.21 -3.15 -1.66", "O 2.45 -2.01 -0.90", "O -3.27 1.75 -0.87"]}}, "states_in_HSE06+D3(BJ)": {"flat": {"moment_of_the_cell_muB": 0.0, "highest_filled_and_lowest_empty_level_on_the_mesh_from_the_vacuum_eV": [-5.44, -2.12]}, "clean slab": {"band_edges_from_the_vacuum_on_a_2x2_mesh_through_Gamma_eV": [-7.74, -1.76]}}, "lone_adatom": {"binding_against_the_free_atom_eV": {"r²SCAN+rVV10": 2.72, "PBEsol": 2.68, "rev-vdW-DF2": 2.37, "HSE06+D3(BJ)": 2.17}, "in_r²SCAN+rVV10": {"each_atom's_nearest_in_the_slab_ang": ["O 2.12, O 2.12"], "heights_over_the_clean_slab's_highest_atom_but_H_ang": [0.06], "largest_move_of_a_slab_atom_but_H_ang": 0.81, "bader_charge_e": 0.03, "atoms'_Hirshfeld_moments_muB": [0.0], "moment_of_the_cell_muB": 0.0, "highest_filled_and_lowest_empty_level_on_the_mesh_from_the_vacuum_eV": [-5.51, -2.11]}}, "free_atom's_unpaired_electrons": {"r²SCAN+rVV10": 0.0, "PBEsol": 0.0, "rev-vdW-DF2": 0.0, "HSE06+D3(BJ)": 0.0}, "bulk_metal_cohesive_energy_eV": {"r²SCAN+rVV10": 4.44, "PBEsol": 4.44, "rev-vdW-DF2": 4.02}, "clean_slab_in_r²SCAN+rVV10": {"band_edges_from_the_vacuum_on_a_2x2_mesh_through_Gamma_eV": [-7.01, -2.15]}, "run_times": ["relaxations with a learned potential, and not DFT, 5 runs (127 to 128 atoms): 1 to 16 s each on one shared H100.", "search for a cluster's structures on the learned potential PET-MAD-S v1.6.0, 2 runs (127 to 128 atoms): 387 to 1,000 s each on 8 vCPUs (AMD EPYC).", "search for a cluster's structures on the learned potential PET-OMat-S v1.0.0, 2 runs (127 to 128 atoms): 377 to 867 s each on 8 vCPUs (AMD EPYC).", "r²SCAN+rVV10 points of a first look at a cluster, in the DFT code, 9 runs (127 to 128 atoms): 14 to 26 s each on one H100.", "r²SCAN+rVV10 points of a first look at a cluster (first steps chosen on PET-MAD-S v1.6.0, corrected to them), in the DFT code, 3 runs (127 to 128 atoms): 26 to 39 s each on one H100.", "r²SCAN+rVV10 points of a first look at a cluster (first steps chosen on PET-OMat-S v1.0.0, corrected to them), in the DFT code, 10 runs (127 to 128 atoms): 20 to 42 s each on one H100.", "r²SCAN+rVV10 points that relax a cluster (first steps chosen on PET-OMat-S v1.0.0, corrected to them), in the DFT code, 7 runs (127 to 128 atoms): 19 to 120 s each on one H100.", "r²SCAN+rVV10 points that relax a cluster, in the DFT code, 4 runs (128 atoms): 9 to 15 s each on one H100.", "r²SCAN+rVV10 points that relax a cluster (first steps chosen on PET-MAD-S v1.6.0, corrected to them), in the DFT code, 2 runs (127 to 128 atoms): 37 to 64 s each on one H100.", "r²SCAN+rVV10 points that relax a cluster, with the search for lower states (first steps chosen on PET-OMat-S v1.0.0, corrected to them), in the DFT code, 3 runs (128 atoms): 52 to 76 s each on one H100.", "r²SCAN+rVV10 points that relax a cluster, with the search for lower states, in the DFT code (128 atoms): 53 s on one H100.", "PBEsol points that relax a cluster, with the search for lower states (first steps chosen on PET-OMat-S v1.0.0, corrected to them), in the DFT code (128 atoms): 46 s on one H100.", "rev-vdW-DF2 points that relax a cluster, with the search for lower states (first steps chosen on PET-OMat-S v1.0.0, corrected to them), in the DFT code (128 atoms): 32 s on one H100.", "HSE06+D3(BJ) single point of a cluster on its slab, with the search for lower states, in the DFT code, 2 runs (127 to 128 atoms): 103 to 107 s each on one H100.", "r²SCAN+rVV10 single points of a cluster lifted off its slab, with the search for lower states, in the DFT code (2 atoms): 10 s on one H100.", "r²SCAN+rVV10 relaxation of a clean slab (126 atoms): 1,119 s on 16 vCPUs (Intel Xeon).", "test of whether clusters break a slab's bonds, on the learned potential PET-MAD-S v1.6.0 (130 atoms): 337 s on 4 vCPUs (Intel Xeon).", "test of whether clusters break a slab's bonds, on the learned potential PET-OMat-S v1.0.0 (130 atoms): 223 s on 4 vCPUs (Intel Xeon).", "drawing of a cluster's random starts, 14 runs (127 to 132 atoms): 2 to 3 s each on 4 vCPUs (AMD EPYC).", "r²SCAN+rVV10 points that relax a cluster, with the search for lower states (first steps chosen on PET-MAD-S v1.6.0, corrected to them), in the DFT code (127 atoms): 46 s on one H100.", "PBEsol relaxation of a clean slab, 2 runs (126 atoms): 166 to 484 s each on 16 vCPUs (Intel Xeon).", "PBEsol points that relax a cluster, with the search for lower states (first steps chosen on PET-MAD-S v1.6.0, corrected to them), in the DFT code (127 atoms): 35 s on one H100.", "rev-vdW-DF2 relaxation of a clean slab, 2 runs (126 atoms): 266 to 363 s each on 16 vCPUs (Intel Xeon).", "rev-vdW-DF2 points that relax a cluster, with the search for lower states (first steps chosen on PET-MAD-S v1.6.0, corrected to them), in the DFT code (127 atoms): 34 s on one H100.", "r²SCAN+rVV10 single point of a clean slab, with the search for lower states, in the DFT code (126 atoms): 700 s on 16 vCPUs (Intel Xeon).", "r²SCAN+rVV10 states of a free atom in the DFT code (1 atoms): 141 s on 8 vCPUs (AMD EPYC).", "r²SCAN+rVV10 relaxation of a bulk metal in the DFT code (1 atoms): 12 s on 8 vCPUs (AMD EPYC).", "r²SCAN+rVV10 single point of a clean slab, for its band edges, in the DFT code (126 atoms): 10 s on one H200.", "PBEsol single point of a clean slab, with the search for lower states, in the DFT code (126 atoms): 386 s on 16 vCPUs (Intel Xeon).", "PBEsol states of a free atom in the DFT code (1 atoms): 21 s on 8 vCPUs (AMD EPYC).", "PBEsol relaxation of a bulk metal in the DFT code (1 atoms): 9 s on 8 vCPUs (AMD EPYC).", "rev-vdW-DF2 single point of a clean slab, with the search for lower states, in the DFT code (126 atoms): 333 s on 16 vCPUs (Intel Xeon).", "rev-vdW-DF2 states of a free atom in the DFT code (1 atoms): 38 s on 8 vCPUs (AMD EPYC).", "rev-vdW-DF2 relaxation of a bulk metal in the DFT code (1 atoms): 10 s on 8 vCPUs (AMD EPYC).", "HSE06+D3(BJ) single point of a clean slab, with the search for lower states, in the DFT code (126 atoms): 95 s on one H200.", "HSE06+D3(BJ) states of a free atom in the DFT code (1 atoms): 50 s on 8 vCPUs (Intel Xeon).", "HSE06+D3(BJ) single point of a clean slab, for its band edges, in the DFT code (126 atoms): 20 s on one H200."]}